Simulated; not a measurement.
{"material": "Fm-3m PbS(110) on R-3m RbErO₂(10-14)", "family": "junctions of semiconductors and insulators", "design": {"substrate": "RbErO2", "film": "PbS", "fit": 1}, "method": "One abrupt interface between two stoichiometric slabs in vacuum, at 0 K, with the film strained to the substrate. Indices are on the axes of each space group's standard setting. Each crystal was relaxed beforehand in r²SCAN+rVV10 in VASP. The learned potential PET-MAD ranked its faces and endings, and with D3 chose the arrangement, and but for magnetic metals and some other magnets set the film's thinning and inner displacements and each slab's far face, which DFT holds as they are. r²SCAN+rVV10 in our DFT code (PAW, 480 eV, dipole correction) relaxed up to 6 Å on each side of the interface, and the same atoms of each slab alone, for up to three pairs of endings. The values are those of the pair with the highest work of separation less the cost of its two cuts, which is the potential's less what the bare slabs gain in DFT. Band edges are those of the unstrained bulk crystals in HSE06, plus any spin–orbit shift, lined up by the atoms' potentials in each slab's middle, and followed to the interface along any field there. The spin–orbit shifts of PbS are HSE06's own, on that build. They're how far the whole zone's edges move, against the mean potential, when the coupling is turned on. The spin–orbit shifts of RbErO₂ are from r²SCAN in VASP.", "check_against_measurements": {"summary": "The valence offsets were compared with published measurements on 103 pairs, whatever face was measured, and the conduction offsets on 40, many of them derived from measured gaps. They were 0.91 and 0.93 eV off (root mean square). Half of the valence offsets were within 0.38 eV, but 19 missed by over 1 eV, and the worst by 3.9 eV. Sorted afterwards, those with a face that is said to be made neutral by a partly filled plane, or with a warning of a field, did no better than predicting no change, and those with a gap of over 6 eV were about 1.2 eV off. The work and the dipole are unchecked. About a fifth of the library was added after this comparison: most of its magnets, ordered alloys and semimetals, every crystal of over 24 atoms, and those with Pr, Nd or a noble gas.", "properties": {"valence offset": {"bar": "missed, with a mean error in a change of 0.92 eV, against a bar of 0.35 and 1.76 for predicting no change", "least_change_taken_as_resolved": "0.95 eV"}, "conduction offset": {"bar": "missed, with a mean error in a change of 0.70 eV, against a bar of 0.35 and 1.42 for predicting no change", "least_change_taken_as_resolved": "0.95 eV"}}}, "known_limit": "Where our DFT code holds a lanthanide's 4f shell in the core, it uses pslibrary's PAW files with an added f projector. That projector was set by agreement with VASP, so a repeat in VASP isn't wholly independent. Our DFT code often warns that a k-mesh, which is shifted off Γ, lacks the crystal's symmetry. For 107 bulk crystals with that warning, the HSE06 gaps were within 0.1 eV of VASP's. Its effect on the slabs is untested.", "warnings": ["The 4f electrons of Er are held in the core, as for a trivalent atom, by pslibrary's PAW files with an added f projector that was set by agreement with VASP.", "Nothing tests how far the two crystals would react in time, or whether this interface could be grown. Other faces, endings or oxygen contents can give very different values."], "caution": "Some of these results are doubtful; see the notes after them.", "substrate": {"formula": "RbErO2", "space_group": "R-3m", "lattice_lengths_A": [3.425, 3.425, 19.4], "face": "(10-14)", "cells_in_the_ending": 1, "outer_planes_before_relaxing": "RbErO, O at 0.5 Å, RbErO at 2.7 Å", "on_the_relaxed_bare_face": "each element's outermost atom lies at a depth of 0.0 Å for Rb, 0.3 Å for O and 0.5 Å for Er", "hse06_gap_eV": 5.09, "r2scan_rvv10_gap_without_spin_orbit_coupling_eV": 4.09, "spin_orbit_coupling_included": true, "bare_ionisation_energy_eV": 4.72, "bare_electron_affinity_eV": -0.37}, "film": {"formula": "PbS", "space_group": "Fm-3m", "lattice_lengths_A": [5.944, 5.944, 5.944], "face": "(110)", "cells_in_the_ending": 1, "outer_planes_before_relaxing": "PbS, PbS at 2.1 Å", "on_the_relaxed_bare_face": "each element's outermost atom lies at a depth of 0.0 Å for Pb and 0.1 Å for S", "note": "The lattice lengths are the unstrained crystal's, and the bare levels the strained film's.", "hse06_gap_eV": 0.3, "r2scan_rvv10_gap_without_spin_orbit_coupling_eV": 0.59, "spin_orbit_coupling_included": true, "bare_ionisation_energy_eV": 4.61, "bare_electron_affinity_eV": 4.31}, "fit": "3 cells of PbS(110) on 3 of RbErO₂(10-14), with [1-1-2] along [20-2-1], in 77.9 Å² and 162 atoms; the film is strained by +4.1% and −0.2% in the plane and −1.3% along its normal", "values": {"valence_offset_eV": 1.93, "conduction_offset_eV": -2.86, "work_of_separation_J_per_m2": 0.56, "shortest_distance_across_A": 2.36, "interface_dipole_eV": 1.82, "alignment": "straddling (type I), with the lower conduction edge in PbS and the higher valence edge in PbS"}, "standard_errors": {}, "definitions": {"valence_offset_eV": "The film's valence edge less the substrate's.", "conduction_offset_eV": "The film's conduction edge less the substrate's.", "work_of_separation_J_per_m2": "The energy to part the interface into two relaxed slabs, with the film still strained.", "shortest_distance_across_A": "The shortest distance between an atom of the substrate and one of the film.", "interface_dipole_eV": "How far joining raises the film's levels against the substrate's, from where a common vacuum level puts them."}, "search": ["the learned potential PET-MAD, with D3's dispersion, relaxed 32 placings, and has a work of separation of 0.56 J/m² for this one", "RbErO₂ ends, before relaxing and in one cell of its face, in RbErO, O at 0.5 Å, RbErO at 2.7 Å", "PbS ends, before relaxing and in one cell of its face, in PbS, PbS at 2.1 Å", "the potential has no spin, and was given Y in place of Er"], "other_endings": [], "bonding": "shortest distance across 2.36 Å (Pb–O, the film's atom first); contacts within 1.17 times their covalent radii and 0.7 Å of both atoms' shortest: Pb–O 2.6 per nm² at 2.36–2.42 Å, S–Er 2.6 per nm² at 3.01–3.14 Å, S–Rb 2.6 per nm² at 3.12–3.18 Å, Pb–Rb 1.3 per nm² at 3.80 Å", "structure": {"cell_A": [[0.0, 7.58, 0.0], [-10.274, 0.0, 0.0], [0.0, 0.0, 56.0]], "symbols": "O Rb Er O O Rb Er O O Rb Er O O Rb Er O O Rb Er O O Rb Er O O Rb Er O O Rb Er O O Rb Er O O Rb Er O O Rb Er O O Rb Er O O Rb Er O O Rb Er O O Rb Er O O Rb Er O O Rb Er O O Rb Er O O Rb Er O O Rb Er O O Rb Er O O Rb Er O O Rb Er O O Rb Er O Pb S Pb S Pb S Pb S Pb S Pb S Pb S Pb S Pb S Pb S Pb S Pb S Pb S Pb S Pb S Pb S Pb S Pb S Pb S Pb S Pb S Pb S Pb S Pb S Pb S Pb S Pb S Pb S Pb S Pb S Pb S Pb S Pb S", "substrate_atoms": 96, "positions_from_the_learned_potential_A": [[-6.85, 6.59, 7.31], [-5.13, 4.24, 7.01], [-5.14, 0.4, 7.58], [-3.43, 1.97, 7.69], [-5.14, 0.58, 9.77], [-6.85, 5.8, 9.97], [-6.85, 2.12, 9.97], [-5.14, 3.58, 10.26], [-6.85, 2.15, 12.32], [-5.14, 7.42, 12.57], [-5.14, 3.63, 12.57], [-3.42, 5.11, 12.83], [-5.14, 3.7, 14.85], [-6.85, 1.39, 15.1], [-6.85, 5.18, 15.1], [-5.14, 6.66, 15.36], [-6.85, 5.25, 17.38], [-5.14, 2.94, 17.63], [-5.14, 6.73, 17.63], [-3.42, 0.63, 17.89], [-5.14, 6.8, 19.91], [-6.85, 4.49, 20.17], [-6.85, 0.7, 20.17], [-5.14, 2.18, 20.42], [-6.86, 0.77, 22.49], [-5.13, 6.11, 22.94], [-5.14, 2.24, 22.77], [-3.43, 3.76, 23.11], [-5.19, 2.31, 25.01], [-6.97, 0.2, 25.56], [-6.89, 3.88, 25.3], [-5.05, 5.25, 25.77], [-3.43, 6.59, 7.31], [-1.7, 4.24, 7.01], [-1.71, 0.4, 7.58], [-0.0, 1.97, 7.69], [-1.71, 0.58, 9.77], [-3.42, 5.8, 9.97], [-3.43, 2.12, 9.97], [-1.71, 3.58, 10.26], [-3.42, 2.15, 12.32], [-1.71, 7.42, 12.57], [-1.71, 3.63, 12.57], [-0.0, 5.11, 12.83], [-1.71, 3.7, 14.85], [-3.42, 1.39, 15.1], [-3.42, 5.18, 15.1], [-1.71, 6.66, 15.36], [-3.42, 5.25, 17.38], [-1.71, 2.94, 17.63], [-1.71, 6.73, 17.63], [-0.0, 0.63, 17.89], [-1.71, 6.8, 19.91], [-3.42, 4.49, 20.17], [-3.42, 0.7, 20.17], [-1.71, 2.18, 20.42], [-3.42, 0.75, 22.48], [-1.73, 6.11, 22.88], [-1.72, 2.22, 22.74], [-0.02, 3.79, 22.95], [-1.66, 2.31, 24.96], [-3.32, 0.09, 25.73], [-3.43, 3.63, 25.37], [-1.75, 5.09, 25.91], [-0.0, 6.59, 7.31], [-8.55, 4.24, 7.01], [-8.56, 0.4, 7.58], [-6.85, 1.97, 7.69], [-8.56, 0.58, 9.77], [-10.27, 5.8, 9.97], [-0.0, 2.12, 9.97], [-8.56, 3.58, 10.26], [-10.27, 2.15, 12.32], [-8.56, 7.42, 12.57], [-8.56, 3.63, 12.57], [-6.85, 5.11, 12.83], [-8.56, 3.7, 14.85], [-10.27, 1.39, 15.1], [-10.27, 5.18, 15.1], [-8.56, 6.66, 15.36], [-10.27, 5.25, 17.38], [-8.56, 2.94, 17.63], [-8.56, 6.73, 17.63], [-6.85, 0.63, 17.89], [-8.56, 6.8, 19.91], [-10.27, 4.49, 20.17], [-10.27, 0.7, 20.17], [-8.56, 2.18, 20.42], [-10.27, 0.76, 22.48], [-8.54, 6.09, 22.7], [-8.55, 2.23, 22.73], [-6.84, 3.76, 23.02], [-8.58, 2.37, 25.04], [-0.02, 0.08, 25.58], [-10.24, 3.87, 25.13], [-8.56, 5.3, 25.26], [-5.04, 6.83, 48.99], [-3.52, 1.43, 48.91], [-5.12, 2.86, 47.1], [-6.89, 0.29, 47.19], [-5.13, 6.59, 44.82], [-3.25, 1.83, 44.79], [-5.06, 2.94, 42.82], [-6.77, 0.41, 42.82], [-5.06, 6.73, 40.74], [-3.35, 1.67, 40.74], [-5.06, 2.94, 38.67], [-6.77, 0.41, 38.67], [-5.06, 6.73, 36.59], [-3.35, 1.67, 36.59], [-5.06, 2.94, 34.52], [-6.77, 0.41, 34.52], [-5.06, 6.83, 32.49], [-3.46, 1.54, 32.5], [-4.96, 2.88, 30.16], [-6.78, 0.49, 30.3], [-5.32, 6.07, 27.97], [-3.18, 2.15, 28.16], [-8.46, 1.78, 48.99], [-6.95, 3.95, 48.91], [-8.54, 5.39, 47.1], [-0.04, 2.82, 47.19], [-8.55, 1.54, 44.82], [-6.68, 4.35, 44.79], [-8.49, 5.46, 42.82], [-10.2, 2.94, 42.82], [-8.49, 1.67, 40.74], [-6.77, 4.2, 40.74], [-8.49, 5.46, 38.67], [-10.2, 2.94, 38.67], [-8.49, 1.67, 36.59], [-6.77, 4.2, 36.59], [-8.49, 5.46, 34.52], [-10.2, 2.94, 34.52], [-8.4, 1.77, 32.48], [-6.82, 4.09, 32.52], [-8.5, 5.52, 30.43], [-10.09, 2.92, 30.43], [-8.57, 1.65, 28.63], [-6.87, 4.02, 28.33], [-1.61, 4.3, 48.99], [-0.1, 6.48, 48.91], [-1.7, 0.34, 47.1], [-3.47, 5.35, 47.19], [-1.7, 4.07, 44.82], [-10.1, 6.88, 44.79], [-1.64, 0.41, 42.82], [-3.35, 5.46, 42.82], [-1.64, 4.2, 40.74], [-10.2, 6.73, 40.74], [-1.64, 0.41, 38.67], [-3.35, 5.46, 38.67], [-1.64, 4.2, 36.59], [-10.2, 6.73, 36.59], [-1.64, 0.41, 34.52], [-3.35, 5.46, 34.52], [-1.59, 4.26, 32.55], [-0.04, 6.57, 32.46], [-1.77, 0.58, 30.14], [-3.39, 5.59, 29.87], [-1.45, 4.49, 28.24], [-10.1, 6.92, 28.59]], "relaxed_positions_A": [[-6.85, 6.59, 7.31], [-5.13, 4.24, 7.01], [-5.14, 0.4, 7.58], [-3.43, 1.97, 7.69], [-5.14, 0.58, 9.77], [-6.85, 5.8, 9.97], [-6.85, 2.12, 9.97], [-5.14, 3.58, 10.26], [-6.85, 2.15, 12.32], [-5.14, 7.42, 12.57], [-5.14, 3.63, 12.57], [-3.42, 5.11, 12.83], [-5.14, 3.7, 14.85], [-6.85, 1.39, 15.1], [-6.85, 5.18, 15.1], [-5.14, 6.66, 15.36], [-6.85, 5.25, 17.38], [-5.14, 2.94, 17.63], [-5.14, 6.73, 17.63], [-3.42, 0.63, 17.89], [-5.14, 6.8, 19.91], [-6.85, 4.49, 20.17], [-6.85, 0.7, 20.17], [-5.14, 2.18, 20.42], [-6.86, 0.77, 22.45], [-5.13, 6.09, 22.86], [-5.14, 2.23, 22.72], [-3.42, 3.72, 23.06], [-5.19, 2.3, 24.93], [-6.94, 0.19, 25.45], [-6.89, 3.84, 25.2], [-5.06, 5.19, 25.67], [-3.43, 6.59, 7.31], [-1.7, 4.24, 7.01], [-1.71, 0.4, 7.58], [-0.0, 1.97, 7.69], [-1.71, 0.58, 9.77], [-3.42, 5.8, 9.97], [-3.43, 2.12, 9.97], [-1.71, 3.58, 10.26], [-3.42, 2.15, 12.32], [-1.71, 7.42, 12.57], [-1.71, 3.63, 12.57], [0.0, 5.11, 12.83], [-1.71, 3.7, 14.85], [-3.42, 1.39, 15.1], [-3.42, 5.18, 15.1], [-1.71, 6.66, 15.36], [-3.42, 5.25, 17.38], [-1.71, 2.94, 17.63], [-1.71, 6.73, 17.63], [0.0, 0.63, 17.89], [-1.71, 6.8, 19.91], [-3.42, 4.49, 20.17], [-3.42, 0.7, 20.17], [-1.71, 2.18, 20.42], [-3.42, 0.76, 22.44], [-1.73, 6.1, 22.81], [-1.72, 2.21, 22.69], [-0.01, 3.75, 22.92], [-1.65, 2.29, 24.89], [-3.31, 0.08, 25.62], [-3.43, 3.61, 25.26], [-1.75, 5.05, 25.78], [-0.0, 6.59, 7.31], [-8.55, 4.24, 7.01], [-8.56, 0.4, 7.58], [-6.85, 1.97, 7.69], [-8.56, 0.58, 9.77], [-10.27, 5.8, 9.97], [-0.0, 2.12, 9.97], [-8.56, 3.58, 10.26], [-10.27, 2.15, 12.32], [-8.56, 7.42, 12.57], [-8.56, 3.63, 12.57], [-6.85, 5.11, 12.83], [-8.56, 3.7, 14.85], [-10.27, 1.39, 15.1], [-10.27, 5.18, 15.1], [-8.56, 6.66, 15.36], [-10.27, 5.25, 17.38], [-8.56, 2.94, 17.63], [-8.56, 6.73, 17.63], [-6.85, 0.63, 17.89], [-8.56, 6.8, 19.91], [-10.27, 4.49, 20.17], [-10.27, 0.7, 20.17], [-8.56, 2.18, 20.42], [-10.26, 0.77, 22.44], [-8.54, 6.07, 22.66], [-8.55, 2.22, 22.68], [-6.84, 3.73, 22.97], [-8.57, 2.35, 24.96], [0.0, 0.05, 25.48], [-10.23, 3.82, 25.05], [-8.57, 5.23, 25.19], [-5.04, 6.84, 48.89], [-3.53, 1.44, 48.81], [-5.12, 2.87, 47.0], [-6.9, 0.3, 47.09], [-5.13, 6.61, 44.72], [-3.26, 1.84, 44.69], [-5.07, 2.95, 42.72], [-6.78, 0.42, 42.72], [-5.07, 6.74, 40.64], [-3.35, 1.68, 40.64], [-5.07, 2.95, 38.57], [-6.78, 0.42, 38.57], [-5.07, 6.74, 36.49], [-3.35, 1.68, 36.49], [-5.07, 2.95, 34.42], [-6.78, 0.42, 34.42], [-5.07, 6.84, 32.41], [-3.44, 1.58, 32.42], [-4.97, 2.88, 30.05], [-6.8, 0.48, 30.22], [-5.33, 6.01, 27.86], [-3.21, 2.15, 28.04], [-8.47, 1.79, 48.89], [-6.95, 3.96, 48.81], [-8.55, 5.4, 47.0], [-0.05, 2.83, 47.09], [-8.55, 1.55, 44.72], [-6.68, 4.37, 44.69], [-8.49, 5.47, 42.72], [-10.2, 2.95, 42.72], [-8.49, 1.68, 40.64], [-6.78, 4.21, 40.64], [-8.49, 5.47, 38.57], [-10.2, 2.95, 38.57], [-8.49, 1.68, 36.49], [-6.78, 4.21, 36.49], [-8.49, 5.47, 34.42], [-10.2, 2.95, 34.42], [-8.41, 1.79, 32.39], [-6.8, 4.15, 32.43], [-8.51, 5.52, 30.33], [-10.12, 2.92, 30.37], [-8.6, 1.64, 28.55], [-6.9, 3.97, 28.21], [-1.62, 4.31, 48.89], [-0.1, 6.49, 48.81], [-1.7, 0.35, 47.0], [-3.47, 5.36, 47.09], [-1.71, 4.08, 44.72], [-10.11, 6.89, 44.69], [-1.64, 0.42, 42.72], [-3.35, 5.47, 42.72], [-1.64, 4.21, 40.64], [-10.2, 6.74, 40.64], [-1.64, 0.42, 38.57], [-3.35, 5.47, 38.57], [-1.64, 4.21, 36.49], [-10.2, 6.74, 36.49], [-1.64, 0.42, 34.42], [-3.35, 5.47, 34.42], [-1.59, 4.26, 32.43], [-0.02, 6.59, 32.37], [-1.81, 0.58, 30.04], [-3.36, 5.53, 29.76], [-1.43, 4.46, 28.1], [-10.16, 6.89, 28.51]], "largest_force_eV_per_A": 0.065}, "notes_on_the_results": {"warnings": ["Spin–orbit coupling may close or invert PbS's gap, so its edges may be out by a few tenths of an eV.", "The comparison with measurements had no search of the whole zone, and took every spin–orbit shift from r²SCAN, so it doesn't test how the edges of PbS are found here."]}, "run_times": ["structure search with the learned potential PET-MAD and D3 (162 atoms): 173 s on 16 vCPUs (Intel Xeon).", "r²SCAN+rVV10 potentials and edges of a bulk crystal in our DFT code, 2 runs (2 to 4 atoms): 5 s each on 16 vCPUs (AMD EPYC).", "HSE06 band edges of a bulk crystal in our DFT code (4 atoms): 30 s on 16 vCPUs (Intel Xeon).", "HSE06 band edges of a bulk crystal in our DFT code (2 atoms): 8 s on 16 vCPUs (AMD EPYC).", "r²SCAN+rVV10 relaxation of a slab in our DFT code, 3 runs (66 to 162 atoms): 43 to 656 s each on 16 vCPUs (AMD EPYC).", "r²SCAN+rVV10 single point of a slab in our DFT code, 3 runs (66 to 162 atoms): 73 to 338 s each on 16 vCPUs (AMD EPYC, Intel Xeon).", "HSE06 band edges of RbErO₂, at listed points and over the zone, in our DFT code (4 atoms): 10 s on 16 vCPUs (AMD EPYC).", "HSE06 band edges of PbS, at listed points and over the zone, in our DFT code (2 atoms): 9 s on 16 vCPUs (AMD EPYC).", "HSE06 band edges of PbS over the zone, without and with spin–orbit coupling, each started from r²SCAN, in our DFT code (2 atoms): 54 s on 16 vCPUs (Intel Xeon)."]}